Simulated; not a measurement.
{"reaction": "ZrCl4 + Ga(CH3)3 → Zr(CH3)Cl3 + Ga(CH3)2Cl", "what": "Exchange of ligands in the gas: Cl on Zr changes places with CH3 on the Ga of Ga(CH3)3.", "about": "One reaction of two uncharged molecules in the gas. The first is a precursor for atomic layer or chemical vapour deposition, a fragment of one or the product of its earlier exchanges, and the other a co-reactant, etchant, by-product or radical that it may meet. Such reactions run where doses overlap, and are only analogues of those on a surface. The reaction was listed by rule, so the same pair may react faster in another way, and its molecules may never have been made. Each is taken as a monomer, though some, such as BH3 and many of Al's, dimerise. Formulas show which atoms are joined, and no multiple bonds.", "method": {"program": "PySCF 2.15.1, in Gaussian basis sets with density fitting. Elements beyond Kr have scalar-relativistic core potentials, and lighter ones no relativity.", "search": "The learned potential OrbMol-v2 searched each molecule's shapes, conformers and spins. It sought the path from random guesses with the bonds half made, and by drawing the free molecules together, and followed each saddle down on both sides. Isomers of one complex are taken to interconvert freely.", "structures": "The lowest few forms of each molecule and the lowest path's saddles were relaxed in ωB97X-D3(BJ), in def2-TZVP with def2-SVP on C and H. So were that path's intermediates, and the reactants' complex and the deepest one where the potential binds them by over 34 kJ/mol, in one whole spin. That functional also gave the harmonic vibrations (by finite differences), the dipoles, the Mayer bond orders and the Hirshfeld charges, whose free atoms are spherical, spin-restricted Hartree–Fock ones.", "energies": "Single points on those structures in def2-TZVPD, with no counterpoise correction. ωB97M-V is the main method, and each molecule has the spin that is lowest in it. Open shells are unrestricted, and so is a singlet saddle, pair's complex or molecule with a partly filled d shell, where ωB97X-D3(BJ) finds that lower. Those states were tested for stability only in that functional, from which the others start. The d⁰ molecules of Cr, Ru and Os were tested too, unless a doubt says otherwise, but are taken as open shells only where all four functionals prefer that by 8 kJ/mol or more, since exact exchange favours it. Other singlet molecules are restricted and untested. r²SCAN has no exact exchange, and usually puts barriers too low. Spin–orbit coupling is left out, but for the levels of free O, OH and halogen atoms, which are from separate first-order PBE0 runs in our DFT code.", "CCSD(T)": "On restricted Hartree–Fock orbitals with a frozen core, in def2-TZVPP, plus MP2's change on going to def2-QZVPP. It isn't extrapolated to a complete basis. Transition metals' outer s and p shells, and the d shells of Ga to Br and In to I, are correlated in these valence bases with no counterpoise correction, which overbinds their saddles and complexes (by up to 26 kJ/mol, or 39%, in a few tests in MP2).", "thermal_terms": "Ideal gases at 1 bar, of rigid rotors with unscaled harmonic vibrations, each in one conformer. The entropy of modes under about 100 cm⁻¹ is damped by Grimme's formula. All the methods share these terms.", "rates": "Transition-state theory from the free reactants over each saddle, with Eckart's tunnelling. That is in series with their meeting, as hard spheres 5 Å across, and with the products' parting, by detailed balance with such a meeting (or for a single product, with its falling apart at kT/h). They're forward rates, in the limit of high pressure, with any complex in a steady state. An error of 10 kJ/mol changes one eightfold at 300 °C. The shared entropies' error can be tenfold too, and isn't in the spread."}, "known_errors": ["Against measurements on small molecules, ωB97M-V missed three of our five marks. Its reaction enthalpies are off by 7 kJ/mol on average (8%) in 27 cases with no transition metal, which passed, and by 20 (24%) in 14 with one, which missed. Its 16 rates of abstraction are off threefold on average, which passed. Its 12 other rates are off twentyfold, and their changes between like cases by 106%, which missed. The worst are its only two of transition metals: Ti(NMe2)4 with NH3 is ten million times too slow, for no known reason, and Fe(CO)4 with H2, which changes spin, 20,000 times too fast. Its 20 activation energies are off by 7 kJ/mol (42%), which missed. In that order CCSD(T), which lacks that Ti case, is off by 6%, 16%, elevenfold, eightfold and 21%. Four more cases have no calculated rate. Nearly all the rates are of silanes and germanes, and none is of Mo, W, Ru, Rh or Ir, nor of an exchange between centres, a silylation, an addition to an oxo or a transfer of O.", "In 47 random cases with a rate, most of them small, a separate search from other random starts gave one over ten times higher in 1 (2%), by 300,000 times, and over ten times lower in 2.", "DFT refines only the potential's lowest saddle for a stage, unless that fails. "], "molecules": {"ZrCl4": {"spin": "singlet", "reacting_bonds": ["Zr–Cl 2.31 Å, order 1.12"], "charges_e": ["Zr +0.63"], "dipole_D": 0.01, "symmetry_number": 12}, "Ga(CH3)3": {"spin": "singlet", "reacting_bonds": ["Ga–C 1.97 Å, order 1.03"], "charges_e": ["Ga +0.52"], "dipole_D": 0.0, "symmetry_number": 6}, "Zr(CH3)Cl3": {"spin": "singlet", "reacting_bonds": ["Zr–C 2.17 Å, order 1.09"], "charges_e": ["Zr +0.66"], "dipole_D": 1.37, "symmetry_number": 3}, "Ga(CH3)2Cl": {"spin": "singlet", "reacting_bonds": ["Ga–Cl 2.17 Å, order 1.04"], "charges_e": ["Ga +0.53"], "dipole_D": 2.94, "symmetry_number": 2}}, "reaction_enthalpy_at_298_K_kJ_mol": {"ωB97M-V": 33.0, "PW6B95-D3(BJ)": 34.7, "PBE0-D3(BJ)": 34.0, "r²SCAN-D4": 35.2, "CCSD(T)": 39.8, "range": "6.8 kJ/mol, 19% of their mean size", "signs": "agree"}, "of_which_zero_point_kJ_mol": -1.7, "reaction_entropy_at_298_K_J_mol_K": 18.9, "ωB97M-V_reaction_free_energy_at_1_bar_kJ_mol": {"100 °C": 25.7, "200 °C": 23.2, "300 °C": 20.7, "400 °C": 18.1}, "paths": [{"whole_spin": "singlet", "tries": 64, "path": "The lowest found. A lower one may exist.", "stages": [{"no_barrier": "On the potential the free products can fall together into the reactants' complex with no barrier. ωB97X-D3(BJ) single points at 21 places on that approach, from +2 to -126 kJ/mol over those molecules in their lowest spins, show none over 4 kJ/mol, though one between two of them wouldn't show, and that functional and basis tend to bind more than ωB97M-V does."}], "lowest_complexes_found": [{"what": "the reactants' complex", "enthalpy_over_the_free_reactants_at_298_K_kJ_mol": {"ωB97M-V": -38.4, "PW6B95-D3(BJ)": -44.0, "PBE0-D3(BJ)": -39.1, "r²SCAN-D4": -37.3, "range": "6.7 kJ/mol, 17% of their mean size", "signs": "agree"}, "entropy_at_298_K_J_mol_K": -183.9, "parting": ["Zr–Cl 2.53 Å, order 0.65", "Ga–C 2.03 Å, order 0.81"], "forming": ["Zr–C 2.69 Å, order 0.31", "Ga–Cl 2.40 Å, order 0.48"], "other_bonds_between_the_two": ["Zr–Ga 2.79 Å, order 0.17", "Zr–C 2.69 Å, order 0.31"], "charge_on_the_first_reactants_atoms_e": -0.16}, {"what": "the products' complex", "enthalpy_over_the_free_reactants_at_298_K_kJ_mol": {"ωB97M-V": -50.6, "PW6B95-D3(BJ)": -46.9, "PBE0-D3(BJ)": -47.8, "r²SCAN-D4": -46.6, "range": "4.0 kJ/mol, 8% of their mean size", "signs": "agree"}, "entropy_at_298_K_J_mol_K": -149.5, "parting": ["Zr–Cl 2.58 Å, order 0.58", "Ga–C 4.38 Å, order 0.00"], "forming": ["Zr–C 2.17 Å, order 1.16", "Ga–Cl 2.36 Å, order 0.51"], "other_bonds_between_the_two": ["Cl–Ga 2.39 Å, order 0.45"], "charge_on_the_first_reactants_atoms_e": -0.07}]}], "rates": {"no_saddle": "The methods enter only by the reaction's free energy, so their agreement says nothing of the rate's error.", "°C": [100, 200, 300, 400], "log10_rate_constant_cm3_per_molecule_and_s": {"ωB97M-V": [-13.2, -12.1, -11.4, -10.9], "PW6B95-D3(BJ)": [-13.4, -12.3, -11.6, -11.0], "PBE0-D3(BJ)": [-13.3, -12.2, -11.5, -11.0], "r²SCAN-D4": [-13.5, -12.4, -11.6, -11.1], "CCSD(T)": [-14.2, -12.9, -12.0, -11.4], "range": [1.0, 0.8, 0.6, 0.5]}, "ωB97M-V_log10_chance_per_collision": [-3.6, -2.6, -1.9, -1.4], "ωB97M-V_limited_at_300_°C_by": "the products' parting, so this is only a ceiling, and the need to line up can make the real rate far lower"}, "run_times": ["search over shapes, conformers and spins, with the learned potential OrbMol-v2, 4 runs (5 to 13 atoms): 13 to 25 s each on 4 vCPUs (Intel Xeon).", "ωB97X-D3(BJ) relaxations and vibrations, and single points in four functionals, in PySCF, 2 runs (5 to 8 atoms): 164 to 178 s each on 8 vCPUs (AMD EPYC).", "ωB97X-D3(BJ) relaxations and vibrations, and single points in four functionals, in PySCF, 2 runs (10 to 13 atoms): 248 to 341 s each on 4 vCPUs (Intel Xeon).", "search for a reaction's path, with the learned potential OrbMol-v2 (18 atoms): 505 s on 16 vCPUs (AMD EPYC).", "ωB97X-D3(BJ) single points along a path, in PySCF (18 atoms): 398 s on 16 vCPUs (AMD EPYC).", "ωB97X-D3(BJ) relaxation of a complex, its vibrations, and single points in four functionals, in PySCF, 2 runs (18 atoms): 1,788 to 2,087 s each on 16 vCPUs (AMD EPYC, Intel Xeon).", "CCSD(T) in a triple-zeta basis, and MP2 in that and a quadruple-zeta one, in PySCF, 4 runs (5 to 13 atoms): 273 to 583 s each on 8 vCPUs (AMD EPYC, Intel Xeon)."]}